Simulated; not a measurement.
{"formula": "Cu3FeCr8Se16", "space_group": "P-4m2", "property": "orbital make-up of the electronic states", "method": {"name": "r²SCAN, with Löwdin's projections of the states", "program": "our DFT code", "known_error": "In our tests on 61 crystals, our DFT code and VASP agreed within 0.05 eV on a centre and 1 point on a share nine times in ten, but another choice of orbitals often changes a share by 10 to 60% of itself, and typically moves a centre by 0.1 eV, or by 0.3 for an early metal's d and 0.7 for a metal's p."}, "notes": ["Our DFT code projects the states on free atoms' orbitals, made orthogonal by Löwdin's method, and our own script averages over energy, so counts and shares are approximate.", "A shell's centre is the mean energy of the middle 80% of its filled states, over all its element's atoms, and its marks are the means around their 10% and 90% points. Its count includes its share of the bonds, so a formally empty shell has one too.", "Energies are from the Fermi level, and states are counted down to −12 eV, or −17 for Cr 3d and Se 4p. A shell may have gaps between its marks, so its centre is a mean and needn't be a level. Weight in a distant band can pull a mark far out, and the centre too.", "Densities of states are of both spins, and are converged to about 5%, except beside narrow peaks and in dips. Those at the Fermi level are averaged over about 0.1 eV, so beside a steep edge they take in its tail.", "The rest of the states lies in shells that aren't named, such as most elements' outer s, or in no orbital, as between the atoms. Most metals' empty p shells aren't projected on, so their neighbours' counts and shares take in part of that weight.", "These states are calculated without spin–orbit coupling, which would split Se 4p.", "The remaining notes are on the crystal's structure and ground state.", "Without a U, r²SCAN can turn an insulating sulfide or selenide with moments into a metal, as r²SCAN did GaV₄S₈ in our tests, though most such metals had no gap in HSE06 either.", "r²SCAN can give a metal moments that are too large, or that the real one lacks, and can choose the wrong order."], "caution": "The crystal's structure or ground state is in some doubt; see the notes after the results.", "values": {"filled_shells": {"Cu 3d": {"electrons_per_atom": 9.7, "centre_eV": -2.13, "lower_mark_eV": -3.6, "upper_mark_eV": -0.9}, "Fe 3d": {"electrons_per_atom": 6.2, "centre_eV": -4.08, "lower_mark_eV": -5.3, "upper_mark_eV": -1.1}, "Cr 3d": {"electrons_per_atom": 4.8, "centre_eV": -2.18, "lower_mark_eV": -4.8, "upper_mark_eV": -0.9}, "Se 4p": {"electrons_per_atom": 4.6, "centre_eV": -3.11, "lower_mark_eV": -5.1, "upper_mark_eV": -1.0}}, "states_at_the_fermi_level_per_eV_per_atom": 0.23, "mean_states_per_eV_per_atom_in_ranges_from_the_fermi_level": {"−1.5 to 0 eV": 0.88, "−0.3 to 0 eV": 0.23, "0 to 0.3 eV": 0.22, "0 to 1.5 eV": 0.2}, "shares_at_the_fermi_level_percent": {"Se 4p": 63, "Cr 3d": 15, "Cu 3d": 14, "Fe 3d": 4, "the rest": 4}, "states_at_the_fermi_level_per_eV_per_atom_of_its_element": {"Cu 3d": 0.3, "Fe 3d": 0.29, "Cr 3d": 0.13, "Se 4p": 0.25}}, "structure": {"cell": {"a": 7.36, "c": 10.411}, "sites": [["Cu", "1a", 0, 0, 0], ["Cu", "2g", 0, 0.5, 0.2494], ["Fe", "1c", 0.5, 0.5, 0.5], ["Cr", "4j", 0.246, 0, 0.3746], ["Cr", "4k", 0.2499, 0.5, 0.8777], ["Se", "4j", 0.2342, 0, 0.6181], ["Se", "4j", 0.2644, 0, 0.1319], ["Se", "4k", 0.2351, 0.5, 0.6328], ["Se", "4k", 0.2641, 0.5, 0.117]], "relaxed_in": "r²SCAN", "starting_structure": "a guess, made by putting other elements into another crystal's structure, and relaxing or resizing it with learned potentials"}, "ground_state": {"method": "r²SCAN", "program": "our DFT code", "energy_above_hull_meV_per_atom": 1, "magnetic_order": "ferrimagnetic"}, "notes_on_the_results": {"notes": ["Within 1.5 eV of the Fermi level the density of states, per eV and atom and averaged over about 0.1 eV, is highest (2.07) at −1.35 eV. It stays above half of that from −2.58 to −1.18 eV, which reaches beyond those 1.5 eV. Within 1.5 eV of the Fermi level it is lowest (0.029) at +1.15 eV.", "The remaining notes are on the crystal's structure and ground state.", "The Fe ions lie on a symmetry axis and, by a rough count from the net moment, may have their d level partly filled, and no run started from a Jahn–Teller distortion that alternates from ion to ion. So r²SCAN could have missed a gap that needs such a distortion, or an order of the orbitals or charges."]}, "run_times": {"this_property": ["Our DFT code, r²SCAN single point with density of states (28 atoms, 100 k-points, 567-point k-mesh for the density of states, spin-polarised): 11 min on 16 vCPUs (Intel Xeon)."]}}